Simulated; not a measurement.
{"material": "R-3m RbDyS₂(10-14) on I-42d SiO₂(100)", "family": "junctions of semiconductors and insulators", "design": {"substrate": "SiO2 I-42d", "film": "RbDyS2", "fit": 1}, "method": "One abrupt interface between two stoichiometric slabs in vacuum, at 0 K, with the film strained to the substrate. Indices are on the axes of each space group's standard setting. Each crystal was relaxed beforehand in r²SCAN+rVV10 in VASP. The learned potential PET-MAD ranked its faces and endings, and with D3 chose the arrangement, and but for magnetic metals and some other magnets set the film's thinning and inner displacements and each slab's far face, which DFT holds as they are. r²SCAN+rVV10 in our DFT code (PAW, 480 eV, dipole correction) relaxed up to 6 Å on each side of the interface, and the same atoms of each slab alone, for up to three pairs of endings. The values are those of the pair with the highest work of separation less the cost of its two cuts, which is the potential's less what the bare slabs gain in DFT. Band edges are those of the unstrained bulk crystals in HSE06, plus any spin–orbit shift from r²SCAN in VASP, lined up by the atoms' potentials in each slab's middle, and followed to the interface along any field there.", "check_against_measurements": {"summary": "The valence offsets were compared with published measurements on 103 pairs, whatever face was measured, and the conduction offsets on 40, many of them derived from measured gaps. They were 0.91 and 0.93 eV off (root mean square). Half of the valence offsets were within 0.38 eV, but 19 missed by over 1 eV, and the worst by 3.9 eV. Sorted afterwards, those with a face that is said to be made neutral by a partly filled plane, or with a warning of a field, did no better than predicting no change, and those with a gap of over 6 eV were about 1.2 eV off. The work and the dipole are unchecked. About a fifth of the library was added after this comparison: most of its magnets, ordered alloys and semimetals, every crystal of over 24 atoms, and those with Pr, Nd or a noble gas.", "properties": {"valence offset": {"bar": "missed, with a mean error in a change of 0.92 eV, against a bar of 0.35 and 1.76 for predicting no change", "least_change_taken_as_resolved": "0.95 eV"}, "conduction offset": {"bar": "missed, with a mean error in a change of 0.70 eV, against a bar of 0.35 and 1.42 for predicting no change", "least_change_taken_as_resolved": "0.95 eV"}}}, "known_limit": "Where our DFT code holds a lanthanide's 4f shell in the core, it uses pslibrary's PAW files with an added f projector. That projector was set by agreement with VASP, so a repeat in VASP isn't wholly independent. Our DFT code often warns that a k-mesh, which is shifted off Γ, lacks the crystal's symmetry. For 107 bulk crystals with that warning, the HSE06 gaps were within 0.1 eV of VASP's. Its effect on the slabs is untested.", "warnings": ["The 4f electrons of Dy are held in the core, as for a trivalent atom, by pslibrary's PAW files with an added f projector that was set by agreement with VASP.", "Nothing tests how far the two crystals would react in time, or whether this interface could be grown. Other faces, endings or oxygen contents can give very different values."], "caution": "Some of these results are doubtful; see the notes after them.", "substrate": {"formula": "SiO2", "space_group": "I-42d", "lattice_lengths_A": [4.886, 4.886, 7.298], "face": "(100)", "cells_in_the_ending": 1, "outer_planes_before_relaxing": "O, O at 0.7 Å, Si₂ at 1.2 Å, O at 1.7 Å (the cut goes through a plane of O₂, and leaves it partly filled, with O)", "on_the_relaxed_bare_face": "each element's outermost atom lies at a depth of 0.0 Å for O and 1.2 Å for Si", "hse06_gap_eV": 7.83, "r2scan_rvv10_gap_without_spin_orbit_coupling_eV": 6.53, "spin_orbit_coupling_included": false, "bare_ionisation_energy_eV": 9.81, "bare_electron_affinity_eV": 1.98}, "film": {"formula": "RbDyS2", "space_group": "R-3m", "lattice_lengths_A": [4.041, 4.041, 22.827], "face": "(10-14)", "cells_in_the_ending": 1, "outer_planes_before_relaxing": "RbDyS, S at 0.5 Å, RbDyS at 3.1 Å", "on_the_relaxed_bare_face": "each element's outermost atom lies at a depth of 0.0 Å for Rb, 0.1 Å for S and 0.6 Å for Dy", "note": "The lattice lengths are the unstrained crystal's, and the bare levels the strained film's.", "hse06_gap_eV": 3.14, "r2scan_rvv10_gap_without_spin_orbit_coupling_eV": 2.6, "spin_orbit_coupling_included": true, "bare_ionisation_energy_eV": 5.09, "bare_electron_affinity_eV": 1.95}, "fit": "3 cells of RbDyS₂(10-14) on 3 of SiO₂(100), with [20-2-1] along [011], in 107.0 Å² and 228 atoms; the film is strained by +2.2% and −3.3% in the plane and +0.5% along its normal", "values": {"valence_offset_eV": 2.62, "conduction_offset_eV": -2.07, "work_of_separation_J_per_m2": 0.61, "shortest_distance_across_A": 2.13, "interface_dipole_eV": -2.1, "alignment": "straddling (type I), with the lower conduction edge in RbDyS₂ and the higher valence edge in RbDyS₂"}, "standard_errors": {}, "definitions": {"valence_offset_eV": "The film's valence edge less the substrate's.", "conduction_offset_eV": "The film's conduction edge less the substrate's.", "work_of_separation_J_per_m2": "The energy to part the interface into two relaxed slabs, with the film still strained.", "shortest_distance_across_A": "The shortest distance between an atom of the substrate and one of the film.", "interface_dipole_eV": "How far joining raises the film's levels against the substrate's, from where a common vacuum level puts them."}, "search": ["the learned potential PET-MAD, with D3's dispersion, relaxed 32 placings, and has a work of separation of 0.94 J/m² for this one", "SiO₂ ends, before relaxing and in one cell of its face, in O, O at 0.7 Å, Si₂ at 1.2 Å, O at 1.7 Å (the cut goes through a plane of O₂, and leaves it partly filled, with O)", "RbDyS₂ ends, before relaxing and in one cell of its face, in RbDyS, S at 0.5 Å, RbDyS at 3.1 Å", "the potential has no spin, and was given Y in place of Dy"], "other_endings": [], "bonding": "shortest distance across 2.13 Å (S–Si, the film's atom first); contacts within 1.17 times their covalent radii and 0.7 Å of both atoms' shortest: S–Si 2.8 per nm² at 2.13–2.25 Å, Dy–O 1.9 per nm² at 2.14–2.40 Å, Rb–O 8.4 per nm² at 2.46–3.08 Å, Rb–Si 1.9 per nm² at 3.37–3.38 Å", "structure": {"cell_A": [[4.886, 7.298, 0.0], [-9.771, 7.298, 0.0], [0.0, 0.0, 53.76]], "symbols": "O O Si Si O O O O Si Si O O O O Si Si O O O O Si Si O O O O Si Si O O O O Si Si O O O O Si Si O O O O Si Si O O O O Si Si O O O O Si Si O O O O Si Si O O O O Si Si O O O O Si Si O O O O Si Si O O O O Si Si O O O O Si Si O O O O Si Si O O O O Si Si O O O O Si Si O O O O Si Si O O O O Si Si O O O O Si Si O O O O Si Si O O O O Si Si O O S Rb Dy S S Rb Dy S S Rb Dy S S Rb Dy S S Rb Dy S S Rb Dy S S Rb Dy S S Rb Dy S S Rb Dy S S Rb Dy S S Rb Dy S S Rb Dy S S Rb Dy S S Rb Dy S S Rb Dy S S Rb Dy S S Rb Dy S S Rb Dy S S Rb Dy S S Rb Dy S S Rb Dy S", "substrate_atoms": 144, "positions_from_the_learned_potential_A": [[-0.8, 8.05, 7.1], [-3.82, 10.04, 7.78], [-5.05, 8.93, 8.16], [-2.72, 10.58, 8.74], [-1.26, 10.05, 8.89], [-3.02, 11.89, 9.56], [-4.34, 8.31, 9.54], [-6.03, 6.36, 10.22], [-7.28, 5.53, 10.77], [-4.84, 7.34, 10.73], [-8.48, 6.47, 11.26], [-0.53, 8.21, 11.97], [-1.92, 11.85, 11.96], [-3.66, 10.03, 12.67], [-0.0, 9.12, 13.19], [-2.44, 10.95, 13.19], [-1.22, 10.03, 13.72], [-2.97, 11.86, 14.41], [-4.36, 8.21, 14.41], [-6.11, 6.39, 15.11], [-2.44, 12.77, 15.64], [-4.89, 7.3, 15.64], [-3.66, 13.68, 16.16], [-0.53, 8.21, 16.86], [-1.92, 11.86, 16.86], [-3.66, 10.03, 17.55], [-0.0, 9.12, 18.08], [-2.44, 10.95, 18.08], [-1.22, 10.03, 18.61], [-2.97, 11.86, 19.3], [-4.36, 8.21, 19.3], [-6.11, 6.39, 19.99], [-2.44, 12.77, 20.52], [-4.89, 7.3, 20.52], [-3.66, 13.68, 21.06], [-0.47, 8.14, 21.83], [-1.92, 11.74, 21.64], [-4.09, 10.45, 22.54], [-0.3, 9.24, 22.99], [-2.65, 11.09, 22.91], [-1.72, 9.87, 23.35], [-2.79, 12.23, 23.99], [-4.29, 8.26, 24.03], [-6.03, 6.66, 25.18], [-7.27, 5.6, 25.41], [-4.7, 7.52, 25.4], [-8.54, 6.63, 25.65], [-2.24, 11.91, 26.58], [-5.68, 8.05, 7.1], [1.07, 2.74, 7.78], [-0.17, 1.63, 8.16], [2.17, 3.28, 8.74], [-6.15, 10.05, 8.89], [1.86, 4.59, 9.56], [0.54, 1.02, 9.54], [3.74, 6.36, 10.22], [2.49, 5.53, 10.77], [-9.73, 7.34, 10.73], [1.29, 6.47, 11.26], [-5.41, 8.21, 11.97], [2.97, 4.55, 11.96], [1.22, 2.74, 12.67], [-4.89, 9.12, 13.19], [-7.33, 10.95, 13.19], [-6.11, 10.03, 13.72], [1.92, 4.56, 14.41], [0.53, 0.91, 14.41], [3.66, 6.39, 15.11], [2.44, 5.47, 15.64], [0.0, 0.0, 15.64], [1.22, 6.39, 16.16], [-5.41, 8.21, 16.86], [2.97, 4.56, 16.86], [1.22, 2.74, 17.55], [-4.89, 9.12, 18.08], [-7.33, 10.95, 18.08], [-6.11, 10.03, 18.61], [1.92, 4.56, 19.3], [0.53, 0.91, 19.3], [3.66, 6.39, 19.99], [2.44, 5.47, 20.52], [0.0, 0.0, 20.52], [1.23, 6.4, 21.04], [-5.4, 8.26, 21.68], [2.85, 4.53, 21.79], [0.84, 3.15, 22.72], [-5.03, 9.2, 22.92], [2.33, 3.67, 23.08], [-6.45, 9.75, 23.42], [2.27, 4.46, 24.51], [0.25, 1.29, 24.38], [3.79, 6.39, 23.82], [2.65, 5.96, 24.96], [-4.99, 14.42, 24.93], [1.21, 6.59, 25.32], [3.62, 6.76, 26.09], [-0.8, 0.76, 7.1], [1.07, 10.04, 7.78], [-0.17, 8.93, 8.16], [-2.72, 3.28, 8.74], [-1.26, 2.75, 8.89], [-3.02, 4.59, 9.56], [0.54, 8.31, 9.54], [-1.14, 6.36, 10.22], [-2.4, 5.53, 10.77], [0.04, 7.34, 10.73], [-3.59, 6.47, 11.26], [-0.53, 0.91, 11.97], [-1.92, 4.55, 11.96], [1.22, 10.03, 12.67], [-0.0, 1.82, 13.19], [-2.44, 3.65, 13.19], [-1.22, 2.74, 13.72], [-2.97, 4.56, 14.41], [0.53, 8.21, 14.41], [-1.22, 6.39, 15.11], [-2.44, 5.47, 15.64], [-0.0, 7.3, 15.64], [-3.66, 6.39, 16.16], [-0.53, 0.91, 16.86], [-1.92, 4.56, 16.86], [1.22, 10.03, 17.55], [-0.0, 1.82, 18.08], [-2.44, 3.65, 18.08], [-1.22, 2.74, 18.61], [-2.97, 4.56, 19.3], [0.53, 8.21, 19.3], [-1.22, 6.39, 19.99], [-2.44, 5.47, 20.52], [-0.0, 7.3, 20.52], [-3.66, 6.4, 21.05], [-0.41, 1.0, 21.74], [-2.0, 4.52, 21.74], [0.77, 10.32, 22.44], [-0.24, 1.99, 23.0], [-2.73, 3.69, 22.92], [-1.69, 2.56, 23.39], [-3.1, 4.66, 24.16], [0.18, 8.7, 24.45], [-1.36, 6.59, 24.53], [-2.32, 5.49, 25.28], [-0.19, 7.38, 25.32], [-3.55, 6.45, 25.98], [-1.45, 4.6, 26.25], [-2.48, 12.77, 46.59], [-2.26, 9.34, 46.66], [-4.74, 5.64, 46.14], [-5.28, 8.4, 46.14], [-4.7, 5.71, 43.5], [-2.83, 12.04, 43.4], [-5.24, 8.47, 43.38], [-5.82, 11.16, 43.15], [-5.29, 8.4, 40.6], [-5.04, 5.04, 40.37], [-2.59, 8.69, 40.37], [-3.16, 11.41, 40.13], [-2.66, 8.68, 37.61], [-5.67, 7.75, 37.37], [-3.22, 11.4, 37.37], [-8.67, 6.82, 37.13], [-3.28, 11.39, 34.61], [-3.04, 8.03, 34.37], [-5.48, 4.38, 34.37], [-6.04, 7.1, 34.13], [-5.53, 4.3, 31.67], [-3.67, 10.77, 31.45], [-6.1, 7.02, 31.38], [-6.65, 9.75, 31.02], [-6.23, 6.79, 28.78], [-1.14, 10.69, 28.4], [-3.63, 6.94, 28.33], [-4.65, 9.09, 26.86], [4.04, 7.91, 46.59], [-5.52, 11.77, 46.66], [-8.0, 8.07, 46.14], [1.24, 3.53, 46.14], [-7.96, 8.14, 43.5], [3.69, 7.18, 43.4], [1.27, 3.6, 43.38], [0.7, 6.3, 43.15], [1.23, 3.53, 40.6], [-8.3, 7.47, 40.37], [-5.85, 11.12, 40.37], [3.35, 6.54, 40.13], [-5.91, 11.11, 37.61], [0.85, 2.89, 37.37], [3.29, 6.53, 37.37], [-2.16, 1.96, 37.13], [3.23, 6.53, 34.61], [-6.29, 10.46, 34.37], [-8.73, 6.81, 34.37], [0.47, 2.24, 34.13], [-8.8, 6.74, 31.64], [2.84, 5.89, 31.03], [0.38, 2.17, 31.34], [-0.16, 4.89, 30.99], [0.2, 1.88, 28.62], [-4.35, 13.06, 28.18], [-6.97, 9.43, 28.35], [2.33, 4.68, 27.96], [0.78, 10.34, 46.59], [1.0, 6.9, 46.66], [-1.48, 3.2, 46.14], [-2.02, 5.97, 46.14], [-1.45, 3.28, 43.5], [0.43, 9.61, 43.4], [-1.98, 6.04, 43.38], [-2.56, 8.73, 43.15], [-2.03, 5.97, 40.6], [-1.78, 2.61, 40.37], [0.66, 6.25, 40.37], [0.1, 8.98, 40.13], [0.6, 6.25, 37.61], [-2.41, 5.32, 37.37], [0.04, 8.97, 37.37], [-5.42, 4.39, 37.13], [-0.03, 8.96, 34.61], [0.22, 5.6, 34.37], [-2.22, 1.95, 34.37], [-2.79, 4.67, 34.13], [-2.28, 1.89, 31.64], [-0.3, 8.25, 31.19], [-2.81, 4.6, 31.39], [-3.35, 7.42, 31.0], [-3.04, 4.42, 28.78], [2.26, 8.72, 27.43], [-0.33, 4.56, 28.08], [-0.76, 7.56, 27.4]], "relaxed_positions_A": [[-0.8, 8.05, 7.1], [-3.82, 10.04, 7.78], [-5.05, 8.93, 8.16], [-2.72, 10.58, 8.74], [-1.26, 10.05, 8.89], [-3.02, 11.89, 9.56], [-4.34, 8.31, 9.54], [-6.03, 6.36, 10.22], [-7.28, 5.53, 10.77], [-4.84, 7.34, 10.73], [-8.48, 6.47, 11.26], [-0.53, 8.21, 11.97], [-1.92, 11.85, 11.96], [-3.66, 10.03, 12.67], [0.0, 9.12, 13.19], [-2.44, 10.95, 13.19], [-1.22, 10.03, 13.72], [-2.97, 11.86, 14.41], [-4.36, 8.21, 14.41], [-6.11, 6.39, 15.11], [-2.44, 12.77, 15.64], [-4.89, 7.3, 15.64], [-3.66, 13.68, 16.16], [-0.53, 8.21, 16.86], [-1.92, 11.86, 16.86], [-3.66, 10.03, 17.55], [0.0, 9.12, 18.08], [-2.44, 10.95, 18.08], [-1.22, 10.03, 18.61], [-2.97, 11.86, 19.3], [-4.36, 8.21, 19.3], [-6.11, 6.39, 19.99], [-2.44, 12.77, 20.52], [-4.89, 7.3, 20.52], [-3.66, 13.69, 21.06], [-0.5, 8.15, 21.82], [-1.9, 11.8, 21.67], [-3.99, 10.41, 22.52], [-0.24, 9.23, 22.99], [-2.6, 11.12, 22.95], [-1.6, 9.95, 23.42], [-2.76, 12.27, 24.04], [-4.25, 8.21, 23.98], [-5.92, 6.61, 25.21], [-7.2, 5.6, 25.48], [-4.62, 7.51, 25.38], [-8.41, 6.68, 25.81], [-2.2, 11.85, 26.62], [-5.68, 8.05, 7.1], [1.07, 2.74, 7.78], [-0.17, 1.63, 8.16], [2.17, 3.28, 8.74], [-6.15, 10.05, 8.89], [1.86, 4.59, 9.56], [0.54, 1.02, 9.54], [3.74, 6.36, 10.22], [2.49, 5.53, 10.77], [-9.73, 7.34, 10.73], [1.29, 6.47, 11.26], [-5.41, 8.21, 11.97], [2.97, 4.55, 11.96], [1.22, 2.74, 12.67], [-4.89, 9.12, 13.19], [-7.33, 10.95, 13.19], [-6.11, 10.03, 13.72], [1.92, 4.56, 14.41], [0.53, 0.91, 14.41], [3.66, 6.39, 15.11], [2.44, 5.47, 15.64], [0.0, 0.0, 15.64], [1.22, 6.39, 16.16], [-5.41, 8.21, 16.86], [2.97, 4.56, 16.86], [1.22, 2.74, 17.55], [-4.89, 9.12, 18.08], [-7.33, 10.95, 18.08], [-6.11, 10.03, 18.61], [1.92, 4.56, 19.3], [0.53, 0.91, 19.3], [3.66, 6.39, 19.99], [2.44, 5.47, 20.52], [0.0, 0.0, 20.52], [1.23, 6.41, 21.03], [-5.4, 8.29, 21.67], [2.82, 4.53, 21.8], [0.96, 2.87, 22.62], [-4.99, 9.21, 22.92], [2.31, 3.66, 23.09], [-6.34, 9.84, 23.49], [1.94, 4.44, 24.43], [0.1, 0.98, 24.3], [4.04, 5.71, 24.36], [2.69, 5.6, 25.4], [-4.97, 14.22, 25.15], [1.39, 6.63, 25.35], [3.66, 6.9, 26.32], [-0.8, 0.76, 7.1], [1.07, 10.04, 7.78], [-0.17, 8.93, 8.16], [-2.72, 3.28, 8.74], [-1.26, 2.75, 8.89], [-3.02, 4.59, 9.56], [0.54, 8.31, 9.54], [-1.14, 6.36, 10.22], [-2.4, 5.53, 10.77], [0.04, 7.34, 10.73], [-3.59, 6.47, 11.26], [-0.53, 0.91, 11.97], [-1.92, 4.55, 11.96], [1.22, 10.03, 12.67], [0.0, 1.82, 13.19], [-2.44, 3.65, 13.19], [-1.22, 2.74, 13.72], [-2.97, 4.56, 14.41], [0.53, 8.21, 14.41], [-1.22, 6.39, 15.11], [-2.44, 5.47, 15.64], [0.0, 7.3, 15.64], [-3.66, 6.39, 16.16], [-0.53, 0.91, 16.86], [-1.92, 4.56, 16.86], [1.22, 10.03, 17.55], [0.0, 1.82, 18.08], [-2.44, 3.65, 18.08], [-1.22, 2.74, 18.61], [-2.97, 4.56, 19.3], [0.53, 8.21, 19.3], [-1.22, 6.39, 19.99], [-2.44, 5.47, 20.52], [0.0, 7.3, 20.52], [-3.66, 6.39, 21.06], [-0.55, 0.92, 21.73], [-1.96, 4.53, 21.73], [0.87, 10.26, 22.42], [-0.23, 1.86, 23.0], [-2.67, 3.7, 22.91], [-1.59, 2.62, 23.44], [-3.07, 4.67, 24.14], [0.29, 8.66, 24.43], [-1.23, 6.58, 24.49], [-2.23, 5.53, 25.22], [-0.03, 7.32, 25.31], [-3.41, 6.48, 25.95], [-1.37, 4.61, 26.19], [-2.36, 12.86, 46.5], [-2.15, 9.43, 46.56], [-4.63, 5.73, 46.04], [-5.16, 8.49, 46.05], [-4.59, 5.8, 43.41], [-2.72, 12.14, 43.3], [-5.13, 8.56, 43.29], [-5.71, 11.25, 43.06], [-5.18, 8.49, 40.51], [-4.93, 5.13, 40.27], [-2.48, 8.78, 40.27], [-3.05, 11.5, 40.03], [-2.55, 8.77, 37.51], [-5.55, 7.84, 37.28], [-3.11, 11.49, 37.27], [-8.56, 6.92, 37.03], [-3.17, 11.48, 34.52], [-2.92, 8.12, 34.28], [-5.37, 4.47, 34.28], [-5.93, 7.19, 34.04], [-5.43, 4.39, 31.57], [-3.58, 10.83, 31.37], [-6.01, 7.07, 31.32], [-6.56, 9.82, 30.77], [-6.14, 6.73, 28.7], [-0.98, 10.62, 28.37], [-3.53, 6.96, 28.3], [-4.55, 9.09, 26.8], [4.15, 8.0, 46.5], [-5.41, 11.86, 46.56], [-7.88, 8.16, 46.04], [1.35, 3.63, 46.05], [-7.85, 8.24, 43.41], [3.8, 7.27, 43.3], [1.39, 3.69, 43.29], [0.81, 6.39, 43.06], [1.34, 3.63, 40.51], [-8.18, 7.56, 40.27], [-5.74, 11.21, 40.27], [3.47, 6.64, 40.03], [-5.8, 11.2, 37.51], [0.96, 2.98, 37.28], [3.4, 6.63, 37.27], [-2.05, 2.05, 37.03], [3.34, 6.62, 34.52], [-6.18, 10.56, 34.28], [-8.62, 6.91, 34.28], [0.58, 2.33, 34.04], [-8.71, 6.84, 31.54], [2.93, 6.13, 30.63], [0.48, 2.25, 31.26], [-0.02, 4.97, 30.84], [0.2, 1.95, 28.54], [-4.29, 12.94, 28.21], [-6.96, 9.24, 28.21], [2.45, 4.51, 27.36], [0.89, 10.43, 46.5], [1.11, 7.0, 46.56], [-1.37, 3.3, 46.04], [-1.91, 6.06, 46.05], [-1.34, 3.37, 43.41], [0.54, 9.7, 43.3], [-1.87, 6.13, 43.29], [-2.45, 8.82, 43.06], [-1.92, 6.06, 40.51], [-1.67, 2.7, 40.27], [0.77, 6.35, 40.27], [0.21, 9.07, 40.03], [0.71, 6.34, 37.51], [-2.3, 5.41, 37.28], [0.15, 9.06, 37.27], [-5.3, 4.48, 37.03], [0.08, 9.05, 34.52], [0.33, 5.69, 34.28], [-2.11, 2.04, 34.28], [-2.67, 4.76, 34.04], [-2.17, 2.0, 31.57], [-0.19, 8.33, 31.12], [-2.7, 4.66, 31.32], [-3.26, 7.48, 30.92], [-2.94, 4.45, 28.7], [2.44, 9.32, 26.33], [-0.27, 4.6, 28.03], [-0.58, 7.5, 27.41]], "largest_force_eV_per_A": 0.078}, "notes_on_the_results": {"warnings": ["Alone, the slab of SiO₂ has states deep in its gap, as a face that isn't fully reconstructed does. Its bare levels, the dipole and the work may therefore be far from a real surface's, and so may the line-up where the crystals hardly bond.", "The joined cell has rearranged, moving an atom of O in SiO₂ by 2.5 Å and an atom of Rb in RbDyS₂ by 2.0 Å, and another search could end elsewhere.", "Alone, the slab of SiO₂ has rearranged, moving an atom of O by 2.2 Å. Its bare levels are that slab's, and the work is measured against it."]}, "run_times": ["structure search with the learned potential PET-MAD and D3 (228 atoms): 1,011 s on 16 vCPUs (AMD EPYC).", "r²SCAN+rVV10 potentials and edges of a bulk crystal in our DFT code, 2 runs (4 to 6 atoms): 4 to 6 s each on 16 vCPUs (AMD EPYC).", "HSE06 band edges of a bulk crystal in our DFT code (6 atoms): 8 s on 16 vCPUs (AMD EPYC).", "HSE06 band edges of a bulk crystal in our DFT code (4 atoms): 16 s on 16 vCPUs (AMD EPYC).", "r²SCAN+rVV10 relaxation of a slab in our DFT code, 3 runs (84 to 228 atoms): 92 to 1,052 s each on 16 vCPUs (Intel Xeon).", "r²SCAN+rVV10 single point of a slab in our DFT code, 3 runs (84 to 228 atoms): 71 to 482 s each on 16 vCPUs (Intel Xeon)."]}